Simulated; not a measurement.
{"material": "Pm-3m YZn(110) on F-43m BN(110)", "family": "metals on semiconductors and insulators", "design": {"substrate": "BN F-43m", "film": "YZn", "fit": 1}, "method": "One abrupt interface between two stoichiometric slabs in vacuum, at 0 K, with the film strained to the substrate. Indices are on the axes of each space group's standard setting. Each crystal was relaxed beforehand in r²SCAN+rVV10 in VASP. The learned potential PET-MAD ranked its faces and endings, and with D3 chose the arrangement, and but for magnetic metals and some other magnets set the film's thinning and inner displacements and each slab's far face, which DFT holds as they are. r²SCAN+rVV10 in our DFT code (PAW, 480 eV, dipole correction) relaxed up to 6 Å on each side of the interface, and the same atoms of each slab alone, for up to three pairs of endings. The values are those of the pair with the highest work of separation less the cost of its two cuts, which is the potential's less what the bare slabs gain in DFT. Band edges are those of the unstrained bulk crystals in HSE06, plus any spin–orbit shift from r²SCAN in VASP, lined up by the atoms' potentials in each slab's middle, and followed to the interface along any field there.", "check_against_measurements": {"summary": "The barriers were compared with published measurements on 249 pairs, whatever face was measured and with a pair's two barriers related by its measured gap, and were 0.45 eV off for electrons and 0.53 for holes (root mean square), with the largest misses on wide gaps. Their differences between two substrates under one metal beat predicting none, though for electrons only narrowly without the gaps of over 5 eV, but those between two metals on one substrate didn't: they were 0.44 eV off against 0.38, though 70% of those measured at 0.2 eV or more had the right sign. The works were compared with those of 62 pairs, mostly from liquid drops on ceramics or glass and then raised by 28% (the median by which the solid metals' calculated surface energies exceed their liquids' measured surface tensions), and were 0.76 J/m² too high on average, most of all on nitrides, SiC and diamond, and their differences were worse than predicting none (1.04 against 0.54 J/m²). The dipole is unchecked. Where two metals' barriers were calculated to differ by 0.65 eV or more, the measured difference was typically a third of that, so a ranking of metals is the calculation's, and may not hold in real contacts. The 25 electron barriers that were calculated at 0.6 eV or less, with 1.5 eV or more for holes, were 0.5 eV too low on average. About a fifth of the library was added after this comparison: most of its magnets, ordered alloys and semimetals, every crystal of over 24 atoms, and those with Pr, Nd or a noble gas. Eleven electron barriers with those metals, seven of them Cr's, were then 0.77 eV off, or 0.43 without Cr on BN, which was 2.2 eV too low. Three more were stopped unfinished.", "properties": {"electron barrier": {"bar": "missed, with an error in a change of substrate of 0.63 eV, against a bar of 0.40 and 1.31 for predicting no change", "least_change_taken_as_resolved": "0.65 eV"}, "hole barrier": {"bar": "missed, with an error in a change of substrate of 0.80 eV, against a bar of 0.40 and 1.71 for predicting no change", "least_change_taken_as_resolved": "0.8 eV"}}, "failed": {"a barrier's change between two metals on one substrate": "an error of 0.44 eV, against a bar of 0.40 and 0.38 for predicting no change", "work of separation": "an error in a change of 1.04 J/m², against a bar of 0.45 and 0.54 for predicting no change"}}, "known_limit": "Against measurements of liquid metals on crystals with a gap, this method's works of separation did worse than predicting no change. They are those of ideal, clean faces, and can be many times the measured ones, above all on diamond, SiC and nitrides. Our DFT code often warns that a k-mesh, which is shifted off Γ, lacks the crystal's symmetry. For 107 bulk crystals with that warning, the HSE06 gaps were within 0.1 eV of VASP's. Its effect on the slabs is untested.", "warnings": ["Nothing tests how far the two crystals would react in time, or whether this interface could be grown. Other faces, endings or oxygen contents can give very different values."], "substrate": {"formula": "BN", "space_group": "F-43m", "lattice_lengths_A": [3.611, 3.611, 3.611], "face": "(110)", "cells_in_the_ending": 1, "outer_planes_before_relaxing": "BN, BN at 1.3 Å, BN at 2.6 Å", "on_the_relaxed_bare_face": "each element's outermost atom lies at a depth of 0.0 Å for N and 0.2 Å for B", "hse06_gap_eV": 5.79, "r2scan_rvv10_gap_without_spin_orbit_coupling_eV": 4.96, "spin_orbit_coupling_included": false, "bare_ionisation_energy_eV": 7.97, "bare_electron_affinity_eV": 2.18}, "film": {"formula": "YZn", "space_group": "Pm-3m", "lattice_lengths_A": [3.553, 3.553, 3.553], "face": "(110)", "cells_in_the_ending": 1, "outer_planes_before_relaxing": "YZn, YZn at 2.5 Å", "on_the_relaxed_bare_face": "each element's outermost atom lies at a depth of 0.0 Å for Y and 0.0 Å for Zn", "note": "The lattice lengths are the unstrained crystal's, and the bare levels the strained film's.", "bare_work_function_eV": 3.74}, "fit": "1 cell of YZn(110) on 2 of BN(110), with [001] along [001], in 18.4 Å² and 54 atoms; the film is strained by +1.6% and +1.6% in the plane and −1.1% along its normal", "values": {"electron_barrier_eV": 2.75, "hole_barrier_eV": 3.04, "work_of_separation_J_per_m2": 1.54, "shortest_distance_across_A": 2.47, "interface_dipole_eV": -1.19}, "standard_errors": {}, "definitions": {"electron_barrier_eV": "The substrate's conduction edge less the Fermi level.", "hole_barrier_eV": "The Fermi level less the substrate's valence edge.", "work_of_separation_J_per_m2": "The energy to part the interface into two relaxed slabs, with the film still strained.", "shortest_distance_across_A": "The shortest distance between an atom of the substrate and one of the film.", "interface_dipole_eV": "How far joining raises the film's levels against the substrate's, from where a common vacuum level puts them."}, "search": ["the learned potential PET-MAD, with D3's dispersion, relaxed 32 placings, and has a work of separation of 1.82 J/m² for this one", "BN ends, before relaxing and in one cell of its face, in BN, BN at 1.3 Å, BN at 2.6 Å", "YZn ends, before relaxing and in one cell of its face, in YZn, YZn at 2.5 Å"], "other_endings": [], "bonding": "shortest distance across 2.47 Å (Y–N, the film's atom first); contacts within 1.17 times their covalent radii and 0.7 Å of both atoms' shortest: Y–N 10.8 per nm² at 2.47 Å, Y–B 10.8 per nm² at 2.54–3.00 Å", "structure": {"cell_A": [[0.0, 3.611, 0.0], [-5.106, 0.0, 0.0], [0.0, 0.0, 38.4]], "symbols": "B N B N B N B N B N B N B N B N B N B N B N B N B N B N B N B N B N B N B N B N B N B N Y Zn Y Zn Y Zn Y Zn Y Zn", "substrate_atoms": 44, "positions_from_the_learned_potential_A": [[-2.55, 3.42, 6.95], [-1.28, 2.76, 6.73], [-1.28, 1.8, 7.95], [-2.55, 0.92, 7.97], [-2.55, 3.61, 9.29], [-1.28, 2.71, 9.27], [-1.28, 1.81, 10.54], [-2.55, 0.9, 10.54], [-2.55, 3.61, 11.82], [-1.28, 2.71, 11.82], [-1.28, 1.81, 13.1], [-2.55, 0.9, 13.1], [-2.55, 0.0, 14.37], [-1.28, 2.71, 14.37], [-1.28, 1.81, 15.65], [-2.55, 0.9, 15.65], [-2.55, 0.0, 16.9], [-1.27, 2.71, 16.93], [-1.28, 1.81, 18.2], [-2.55, 0.94, 18.2], [-2.55, 3.55, 19.31], [-1.29, 2.75, 19.47], [-0.0, 3.42, 6.95], [-3.83, 2.76, 6.73], [-3.83, 1.8, 7.95], [-0.0, 0.92, 7.97], [-5.11, 3.61, 9.29], [-3.83, 2.71, 9.27], [-3.83, 1.81, 10.54], [-5.11, 0.9, 10.54], [0.0, 3.61, 11.82], [-3.83, 2.71, 11.82], [-3.83, 1.81, 13.1], [-5.11, 0.9, 13.1], [-5.11, 0.0, 14.37], [-3.83, 2.71, 14.37], [-3.83, 1.81, 15.65], [0.0, 0.9, 15.65], [-0.0, 3.61, 16.9], [-3.83, 2.71, 16.93], [-3.82, 1.81, 18.2], [-5.11, 0.92, 18.24], [-5.11, 3.43, 19.29], [-3.82, 2.75, 19.48], [-2.56, 2.24, 31.67], [-0.01, 0.43, 31.64], [-0.01, 2.24, 29.22], [-2.56, 0.43, 29.26], [-2.56, 2.24, 26.76], [-0.01, 0.43, 26.76], [-0.01, 2.24, 24.33], [-2.56, 0.42, 24.18], [-2.55, 2.25, 21.54], [-0.0, 0.45, 22.08]], "relaxed_positions_A": [[-2.55, 3.42, 6.95], [-1.28, 2.76, 6.73], [-1.28, 1.8, 7.95], [-2.55, 0.92, 7.97], [-2.55, 3.61, 9.29], [-1.28, 2.71, 9.27], [-1.28, 1.81, 10.54], [-2.55, 0.9, 10.54], [-2.55, 3.61, 11.82], [-1.28, 2.71, 11.82], [-1.28, 1.81, 13.1], [-2.55, 0.9, 13.1], [-2.55, 0.0, 14.37], [-1.28, 2.71, 14.37], [-1.28, 1.81, 15.65], [-2.55, 0.9, 15.65], [-2.55, -0.0, 16.92], [-1.27, 2.71, 16.92], [-1.29, 1.8, 18.23], [-2.55, 0.93, 18.21], [-2.55, 3.59, 19.41], [-1.28, 2.74, 19.46], [-0.0, 3.42, 6.95], [-3.83, 2.76, 6.73], [-3.83, 1.8, 7.95], [-0.0, 0.92, 7.97], [-5.11, 3.61, 9.29], [-3.83, 2.71, 9.27], [-3.83, 1.81, 10.54], [-5.11, 0.9, 10.54], [0.0, 3.61, 11.82], [-3.83, 2.71, 11.82], [-3.83, 1.81, 13.1], [-5.11, 0.9, 13.1], [-5.11, 0.0, 14.37], [-3.83, 2.71, 14.37], [-3.83, 1.81, 15.65], [0.0, 0.9, 15.65], [-0.0, 3.6, 16.91], [-3.83, 2.71, 16.92], [-3.82, 1.8, 18.23], [-5.11, 0.9, 18.23], [-5.11, 3.41, 19.27], [-3.83, 2.74, 19.46], [-2.55, 2.09, 31.65], [-0.0, 0.28, 31.62], [-0.0, 2.09, 29.2], [-2.55, 0.29, 29.24], [-2.56, 2.09, 26.74], [-0.0, 0.29, 26.74], [-0.0, 2.06, 24.33], [-2.56, 0.27, 24.11], [-2.56, 2.14, 21.49], [-0.0, 0.3, 22.11]], "largest_force_eV_per_A": 0.054}, "run_times": ["structure search with the learned potential PET-MAD and D3 (54 atoms): 117 s on 16 vCPUs (AMD EPYC).", "r²SCAN+rVV10 potentials and edges of a bulk crystal in our DFT code (2 atoms): 5 s on 16 vCPUs (AMD EPYC).", "HSE06 band edges of a bulk crystal in our DFT code (2 atoms): 6 s on 16 vCPUs (AMD EPYC).", "r²SCAN+rVV10 relaxation of a slab in our DFT code, 3 runs (10 to 54 atoms): 14 to 135 s each on 16 vCPUs (AMD EPYC, Intel Xeon).", "r²SCAN+rVV10 single point of a slab in our DFT code, 3 runs (10 to 54 atoms): 13 to 55 s each on 16 vCPUs (AMD EPYC)."]}